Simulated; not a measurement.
{"formula": "Fr3TeSe", "space_group": "P-6", "property": "relaxed structure and formation energy", "method": {"name": "r²SCAN+rVV10", "program": "dft", "known_error": "On compounds with a large volume per atom in our tests, it missed measured formation enthalpies by 0.06 eV per atom and volumes by 1.7% on average."}, "notes": ["The values with spin–orbit coupling rest on a further run, with no atom moved. All the others leave it out.", "The hull is built from a list of measured and predicted phases of these elements, in the same method. Most of those were relaxed by a learned potential and then loosely by DFT, which in a few left the potential's cell as it was.", "A label such as Fr1 counts that element's sites, in the structure's order.", "Our list of phases has no other structure of this formula, so none was compared.", "Nearly all the compounds of Fr from which the hull is built are copies of like elements' compounds, so a missing competing phase is likelier than usual.", "Francium has no stable isotope, so this crystal is radioactive.", "The gap in r²SCAN+rVV10 is typically 20 to 30% too narrow, by our tests."], "structure": {"cell": {"a": 9.736, "c": 5.993}, "sites": [["Fr", "3j", 0.038, 0.4216, 0], ["Fr", "3k", 0.2793, 0.2458, 0.5], ["Te", "1a", 0, 0, 0], ["Te", "1d", "1/3", "2/3", 0.5], ["Se", "2i", "2/3", "1/3", 0.299]], "relaxed_in": "r²SCAN+rVV10", "before_relaxation": {"source": "a guess, made by putting other elements into another crystal's structure, with its cell estimated from like compounds, by learned potentials and a fit to DFT's volumes", "space_group": "P-6", "cell": {"a": 9.898, "c": 6.008}, "sites": [["Fr", "3j", 0.0371, 0.4209, 0], ["Fr", "3k", 0.2824, 0.2483, 0.5], ["Te", "1a", 0, 0, 0], ["Te", "1d", "1/3", "2/3", 0.5], ["Se", "2i", "2/3", "1/3", 0.2955]]}}, "values": {"formation_energy_eV_per_atom": -1.158, "energy_above_hull_meV_per_atom": 0, "band_gap_eV": 1.34, "gap_is_direct": false, "least_direct_gap_eV": 1.56, "density_g_per_cm3": 5.91, "volume_Å3_per_atom": 49.2, "magnetic_order": "none", "formation_energy_with_spin_orbit_eV_per_atom": -1.164, "band_gap_with_spin_orbit_eV": 1.27, "least_direct_gap_with_spin_orbit_eV": 1.47, "dimensions_of_bonding": 3, "is_polar": false, "nearest_neighbours_Å": {"Se–Se": 2.41, "Fr–Se": 3.63, "Fr–Te": 3.86}, "neighbours": {"Fr1": "2 Se at 3.73 Å and 3 Te (1 at 3.93 and 2 at 4.01 Å) [distorted FrSe₂Te₃ square pyramid]", "Fr2": "2 Se at 3.63 Å and 3 Te (1 at 3.86 and 2 at 3.95 Å)", "Te1": "9 Fr (3 at 3.93 and 6 at 3.95 Å)", "Te2": "9 Fr (3 at 3.86 and 6 at 4.01 Å)", "Se": "1 Se at 2.41 Å and 6 Fr (3 at 3.63 and 3 at 3.73 Å)"}, "lowest_mixture_of_other_formulas": [{"formula": "Fr2Se", "space_group": "Pnma", "share_of_atoms": 0.6, "formation_energy_eV_per_atom": -1.234, "structure_is_by_analogy": true}, {"formula": "Fr2Te2", "space_group": "Pbam", "share_of_atoms": 0.4, "formation_energy_eV_per_atom": -1.03, "structure_is_by_analogy": true}], "energy_above_that_mixture_meV_per_atom": -6}, "notes_on_the_results": {"notes": ["DFT reaches this structure both by itself and after a learned potential has taken the relaxation's first steps. No distortion of lower symmetry was looked for, except any that an order of spins or orbitals brings, so the crystal may be unstable against one.", "The formation energy is relative to bcc Fr (a calculated form, as the solid has never been made), trigonal Te and trigonal Se.", "The relaxed crystal is itself among the listed phases, one built by analogy with a form of Cs₃TeSe.", "No moments survive from a start with parallel spins. The first, coarse run had moments, which died in the relaxation.", "The band gap is indirect, from M to A. The least direct gap lies at H."]}, "run_times": {"relaxation_and_ground_state": ["The learned potential PET-MAD, first guess at the structure, which DFT may not use (10 atoms): 10 s on 4 vCPUs (AMD EPYC).", "r²SCAN+rVV10 single point, 3 runs (10 atoms): from 46 s (16 k-points) to 3.0 min (36 k-points, spin-polarised) on 4 vCPUs (Intel Xeon), summing to 6.4 min.", "r²SCAN+rVV10 relaxation, 3 runs (10 atoms): from 62 s (112 k-points, 2 steps) to 15 min (96 k-points, spin-polarised, 12 steps) on 16 vCPUs (Intel Xeon), summing to 23 min.", "r²SCAN+rVV10 relaxation (10 atoms, 16 k-points, 4 steps): 2.6 min on 4 vCPUs (Intel Xeon).", "r²SCAN+rVV10 single point with band energies, 2 runs (10 atoms, 36 k-points): 47 s (bands at 53 k-points) and 66 s (bands at 57 k-points) on 16 vCPUs (Intel Xeon).", "r²SCAN+rVV10 single point with band energies (10 atoms, 36 k-points, bands at 6 k-points): 68 s on 4 vCPUs (Intel Xeon).", "r²SCAN+rVV10+SOC single point with band energies (10 atoms, 16 k-points, bands at 9 k-points): 2.8 min on 16 vCPUs (Intel Xeon).", "Together these used 8.0 vCPU-hours."]}}